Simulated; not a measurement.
{"series": "Adsorption of HfCl4 on anatase TiO₂(001)", "what_changes": "how the surface is ended", "about": "These values are gathered from the members' own records, and the series may have further members that aren't given here. A pair of members is compared in the methods that have both. The methods disagree on it if two put it in opposite orders, each by more than any stated margin, and it's otherwise too close to tell if one is within that margin. Signs are counted likewise. A percentage is null where the mean size is within the margin. Agreement between methods doesn't show that they're right.", "quantities": [{"quantity": "adsorption energy, in eV", "methods_and_checks": ["Plane-wave PAW DFT, with one adsorbate in a periodic slab's cell. A learned potential proposed the poses, r²SCAN+rVV10 relaxed the best, and the other functionals took its lowest structure, which they relaxed again on metals and left as it was elsewhere, so another form may be lower in them. Each value is for the lowest structure found in which the adsorbate stays whole, counted from the clean slab and the free adsorbate, and is negative for binding. A member that reacted in every start, or in effect in its lowest structure, is missing. Reactions weren't searched for and no barrier was calculated, so a member with no remark on a lower product may be only metastable too. Members can also differ in their cell, as each one's coverage shows, and unlike surfaces in their slab's thickness and in how fully they're ended."], "members": [{"member": "bare anatase TiO₂(001)", "note": "0.8 per nm²; Hf bonded to the surface's O at 1.98 Å, with 1 Ti–O bond of the slab opened; counted from a metastable form of the clean slab; its class is unchecked against measurements", "r²SCAN+rVV10": -4.1, "rev-vdW-DF2": -3.45, "RPBE-D3": -2.9, "HSE06-D3": -4.45, "ωB97M-V": -4.12}, {"member": "fluorinated anatase TiO₂(001), with 4.7 terminal F per nm²", "note": "0.8 per nm²; Hf bonded to the surface's O at 2.10 Å; its class is unchecked against measurements", "r²SCAN+rVV10": -2.15, "rev-vdW-DF2": -1.4, "RPBE-D3": -0.39, "HSE06-D3": -2.18, "ωB97M-V": -2.25}, {"member": "hydroxylated anatase TiO₂(001), with 4.7 terminal OH per nm²", "note": "0.8 per nm²; Hf bonded to the surface's O at 2.09 Å; its class is unchecked against measurements", "r²SCAN+rVV10": -1.84, "rev-vdW-DF2": -1.2, "RPBE-D3": -0.54, "HSE06-D3": -1.78, "ωB97M-V": -2.0}], "agreement": {"margin": 0.05, "all methods": {"on_each_member's_sign": {"agree": 3, "disagree": 0}, "on_each_pair's_order": {"agree": 2, "disagree": 1}}, "rev-vdW-DF2 against r²SCAN+rVV10": {"on_each_member's_sign": {"agree": 3, "disagree": 0}, "on_each_pair's_order": {"agree": 3, "disagree": 0}, "mean_difference": 0.68, "mean_absolute_difference_as_percent_of_the_mean_size": 25.2, "mean_absolute_difference_in_changes_between_members_as_percent_of_their_mean_size": 4.9}, "RPBE-D3 against r²SCAN+rVV10": {"on_each_member's_sign": {"agree": 3, "disagree": 0}, "on_each_pair's_order": {"agree": 2, "disagree": 1}, "mean_difference": 1.42, "mean_absolute_difference_as_percent_of_the_mean_size": 52.7, "mean_absolute_difference_in_changes_between_members_as_percent_of_their_mean_size": 24.8}, "HSE06-D3 against r²SCAN+rVV10": {"on_each_member's_sign": {"agree": 3, "disagree": 0}, "on_each_pair's_order": {"agree": 3, "disagree": 0}, "mean_difference": -0.107, "mean_absolute_difference_as_percent_of_the_mean_size": 5.4, "mean_absolute_difference_in_changes_between_members_as_percent_of_their_mean_size": 18.1}, "ωB97M-V against r²SCAN+rVV10": {"on_each_member's_sign": {"agree": 3, "disagree": 0}, "on_each_pair's_order": {"agree": 3, "disagree": 0}, "mean_difference": -0.0933, "mean_absolute_difference_as_percent_of_the_mean_size": 3.5, "mean_absolute_difference_in_changes_between_members_as_percent_of_their_mean_size": 6.2}}}]}